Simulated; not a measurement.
{"formula": "Cs3SnF7", "space_group": "P4/mbm", "property": "lattice thermal conductivity", "of": {"temperature_K": 300}, "method": {"name": "harmonic phonons by finite displacements in r²SCAN", "program": "Our DFT code for the forces and phonopy 4.13 for the interpolation, with our own scripts for the force constants and sums", "known_error": "In our tests of r²SCAN, 11 of 136 crystals with a measured structure had an imaginary mode, and in 7 crystals whose lowest mode was at 20i to 73i cm⁻¹, VASP's lay within 9 cm⁻¹ of it."}, "notes": ["The values leave out spin–orbit coupling.", "The remaining notes are on the crystal's structure and ground state.", "The gap of a halide in r²SCAN is typically 25 to 35% too narrow, by our tests."], "caution": "Some of these results are doubtful; see the notes after them.", "structure": {"cell": {"a": 8.522, "c": 6.406}, "sites": [["Cs", "2a", 0, 0, 0], ["Cs", "4h", 0.1916, 0.6916, 0.5], ["Sn", "2d", 0, 0.5, 0], ["F", "2b", 0, 0, 0.5], ["F", "4g", 0.1636, 0.6636, 0], ["F", "8k", 0.3864, 0.8864, 0.2218]], "relaxed_in": "r²SCAN", "starting_structure": "a guess, made by putting other elements into another crystal's structure, and relaxing or resizing it with learned potentials"}, "values": {"conductivity_W_per_m_K": null}, "ground_state": {"method": "r²SCAN", "program": "our DFT code", "energy_above_hull_meV_per_atom": 4, "magnetic_order": "none"}, "notes_on_the_results": {"notes": ["No conductivity was calculated, since the Boltzmann equation needs every phonon to be real.", "There are imaginary modes at 2 of the 6 wavevectors that were calculated. The lowest calculated mode is 20i cm⁻¹ at M. It has 59% of its kinetic energy on Cs and 41% on F, and moves the atoms mostly perpendicular to c. F moves furthest. So the crystal would probably distort at 0 K, unless zero-point motion prevents it. Heat can make such a structure stable, which harmonic phonons can't show."]}, "run_times": {"this_property": ["Our DFT code, r²SCAN single point (22 atoms, 32 k-points): 24 s on 4 vCPUs (Intel Xeon).", "Our DFT code, r²SCAN single point, 52 runs: from 6 s (22 atoms, 32 k-points) to 46 s (44 atoms, 16 k-points) on 16 vCPUs, summing to 14 min.", "Our DFT code, r²SCAN DFPT permittivity and Born charges with their ground state (22 atoms, 24 k-points, further k-points of its own for the field's response): 22 s on 16 vCPUs (Intel Xeon).", "phonopy, phonon spectrum and thermal properties from given force constants (22 atoms): 5 s on 4 vCPUs (Intel Xeon).", "phonopy, phonon density of states from given force constants (22 atoms): 2 s on 4 vCPUs (Intel Xeon).", "Together these used 3.9 vCPU-hours."]}}